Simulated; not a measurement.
{"formula": "BaGa4O7", "space_group": "P6_3/m", "property": "pair of antisites", "of": {"defect": "Ba and Ga on each other's sites", "charge": 0}, "method": {"name": "r²SCAN supercell, relaxed in a fixed cell", "program": "dft", "known_error": "It wasn't checked against measurement; in our tests larger cells changed it by up to 0.52 eV, and may change it by more where the two atoms aren't neighbours or leave their sites."}, "notes": ["Two nearby atoms of unlike elements, from among Ba and Ga, were exchanged in a supercell of 96 atoms that repeats every 10.2 Å, and all atoms were relaxed in the fixed cell.", "Only the neutral defect was calculated, though in a crystal with a gap a charged one may cost less.", "An element's sites are numbered in the order in which the structure lists them.", "The remaining notes are on the crystal's structure and ground state.", "The gap in r²SCAN is typically 20 to 30% too narrow, by our tests."], "caution": "The crystal's structure or ground state is in some doubt; see the notes after the results.", "structure": {"cell": {"a": 5.08, "c": 13.707}, "sites": [["Ba", "2c", "1/3", "2/3", 0.25], ["Ga", "4e", 0, 0, 0.115], ["Ga", "4f", "1/3", "2/3", 0.5067], ["O", "2a", 0, 0, 0.25], ["O", "12i", 0.0076, 0.3557, 0.081]], "relaxed_in": "r²SCAN", "starting_structure": "a guess, made by putting other elements into another crystal's structure, and relaxing or resizing it with learned potentials"}, "values": {"energy_to_exchange_two_nearby_atoms_eV": 7.86}, "ground_state": {"method": "r²SCAN", "program": "dft", "energy_above_hull_meV_per_atom": 0, "magnetic_order": "none"}, "notes_on_the_results": {"notes": ["The cheapest pair is Ba–Ga2 (3.52 Å), whose exchange takes 7.86 eV.", "The mean distance to the atoms that were nearest to each site goes from 2.86 to 2.80 Å with Ga on Ba's site (9 O, which end at 1.87 to 4.04 Å) and from 1.99 to 2.55 Å with Ba on Ga2's site (6 O, which end at 2.44 to 2.66 Å). Those atoms are each site's nearest before the swap, and needn't be so afterwards. The distances that shorten by 0.4 Å or more, to under 3.6 Å, are 1 Ba–Ga from 3.52 to 3.06 Å, 4 Ga–O from 2.83 to 1.91 Å, 2 Ba–O from 4.17 to 3.37 Å, 1 Ba–O from 4.17 to 3.53 Å, 1 Ga–O from 4.53 to 3.33 Å, 1 Ga–O from 4.53 to 3.44 Å and 11 more, which may include new bonds. In all, 7 O move by 0.8 to 1.4 Å.", "The crystal's gap in r²SCAN is 3.82 eV, and the swap leaves 4.0 electrons in it, about 0.4 eV above the valence band. Further filled levels lie up to about 0.2 eV above the valence band.", "A learned potential (PET-OMat) gave DFT its first guess. It also pushed the atoms around this pair to look for other minima, and the lowest that it reached in that way led DFT to the form that counts. Also relaxed: Ba–Ga2 (3.52 Å) from its first guess, 0.32 eV higher. A further pair was relaxed only with that potential, which puts Ba–Ga1 (3.47 Å) higher, though it can misrank them.", "The remaining notes are on the crystal's structure and ground state.", "Learned potentials relaxed some other structures of this formula and put them higher, and DFT didn't calculate them, so one may still be lower."]}, "run_times": {"this_property": ["The learned potential PET-OMat, relaxations of a supercell with an antisite pair (96 atoms, 2 defect positions): 2.7 min on 16 vCPUs (AMD EPYC).", "r²SCAN relaxation in a fixed cell, 3 runs (96 atoms, 2×2×2 k-mesh): from 38 s (8 steps) to 57 s (7 steps) on 16 vCPUs (AMD EPYC), summing to 2.5 min.", "r²SCAN single point, 5 runs (96 atoms): from 32 s (2×2×2 k-mesh, spin-polarised) to 70 s (18 k-points) on 16 vCPUs (AMD EPYC), summing to 4.3 min.", "r²SCAN single point, 2 runs (24 atoms): 10 s (32 k-points) and 16 s (72 k-points) on 4 vCPUs (AMD EPYC).", "Together these used 2.6 vCPU-hours.", "Its runs, timed or not, include those on the perfect crystal."]}}